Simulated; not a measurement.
{"material": "Pnnm RuSb₂(010) on P4₂/mnm MgF₂(110)", "family": "junctions of semiconductors and insulators", "design": {"substrate": "MgF2", "film": "RuSb2", "fit": 1}, "method": "One abrupt interface between two stoichiometric slabs in vacuum, at 0 K, with the film strained to the substrate. Indices are on the axes of each space group's standard setting. Each crystal was relaxed beforehand in r²SCAN+rVV10 in VASP. The learned potential PET-MAD ranked its faces and endings, and with D3 chose the arrangement, and but for magnetic metals and some other magnets set the film's thinning and inner displacements and each slab's far face, which DFT holds as they are. r²SCAN+rVV10 in our DFT code (PAW, 480 eV, dipole correction) relaxed up to 6 Å on each side of the interface, and the same atoms of each slab alone, for up to three pairs of endings. The values are those of the pair with the highest work of separation less the cost of its two cuts, which is the potential's less what the bare slabs gain in DFT. Band edges are those of the unstrained bulk crystals in HSE06, plus any spin–orbit shift from r²SCAN in VASP, lined up by the atoms' potentials in each slab's middle, and followed to the interface along any field there.", "check_against_measurements": {"summary": "The valence offsets were compared with published measurements on 103 pairs, whatever face was measured, and the conduction offsets on 40, many of them derived from measured gaps. They were 0.91 and 0.93 eV off (root mean square). Half of the valence offsets were within 0.38 eV, but 19 missed by over 1 eV, and the worst by 3.9 eV. Sorted afterwards, those with a face that is said to be made neutral by a partly filled plane, or with a warning of a field, did no better than predicting no change, and those with a gap of over 6 eV were about 1.2 eV off. The work and the dipole are unchecked. About a fifth of the library was added after this comparison: most of its magnets, ordered alloys and semimetals, every crystal of over 24 atoms, and those with Pr, Nd or a noble gas.", "properties": {"valence offset": {"bar": "missed, with a mean error in a change of 0.92 eV, against a bar of 0.35 and 1.76 for predicting no change", "least_change_taken_as_resolved": "0.95 eV"}, "conduction offset": {"bar": "missed, with a mean error in a change of 0.70 eV, against a bar of 0.35 and 1.42 for predicting no change", "least_change_taken_as_resolved": "0.95 eV"}}}, "warnings": ["Nothing tests how far the two crystals would react in time, or whether this interface could be grown. Other faces, endings or oxygen contents can give very different values."], "caution": "Some of these results are doubtful; see the notes after them.", "substrate": {"formula": "MgF2", "space_group": "P4_2/mnm", "lattice_lengths_A": [4.586, 4.586, 3.027], "face": "(110)", "cells_in_the_ending": 1, "outer_planes_before_relaxing": "F, Mg₂F₂ at 1.3 Å, F at 2.6 Å", "on_the_relaxed_bare_face": "each element's outermost atom lies at a depth of 0.0 Å for F and 1.1 Å for Mg", "hse06_gap_eV": 9.63, "r2scan_rvv10_gap_without_spin_orbit_coupling_eV": 8.14, "spin_orbit_coupling_included": false, "bare_ionisation_energy_eV": 11.38, "bare_electron_affinity_eV": 1.75}, "film": {"formula": "RuSb2", "space_group": "Pnnm", "lattice_lengths_A": [5.96, 6.696, 3.201], "face": "(010)", "cells_in_the_ending": 1, "outer_planes_before_relaxing": "Sb, Ru at 0.9 Å, Sb at 1.9 Å", "on_the_relaxed_bare_face": "each element's outermost atom lies at a depth of 0.0 Å for Sb and 1.1 Å for Ru", "note": "The lattice lengths are the unstrained crystal's, and the bare levels the strained film's.", "hse06_gap_eV": 0.52, "r2scan_rvv10_gap_without_spin_orbit_coupling_eV": 0.17, "spin_orbit_coupling_included": true, "bare_ionisation_energy_eV": 5.34, "bare_electron_affinity_eV": 4.81}, "fit": "2 cells of RuSb₂(010) on 2 of MgF₂(110), with [100] along [001], in 39.3 Å² and 114 atoms; the film is strained by +1.6% and +1.3% in the plane and −0.6% along its normal", "values": {"valence_offset_eV": 6.23, "conduction_offset_eV": -2.88, "work_of_separation_J_per_m2": 0.28, "shortest_distance_across_A": 2.41, "interface_dipole_eV": 0.18, "alignment": "straddling (type I), with the lower conduction edge in RuSb₂ and the higher valence edge in RuSb₂"}, "standard_errors": {}, "definitions": {"valence_offset_eV": "The film's valence edge less the substrate's.", "conduction_offset_eV": "The film's conduction edge less the substrate's.", "work_of_separation_J_per_m2": "The energy to part the interface into two relaxed slabs, with the film still strained.", "shortest_distance_across_A": "The shortest distance between an atom of the substrate and one of the film.", "interface_dipole_eV": "How far joining raises the film's levels against the substrate's, from where a common vacuum level puts them."}, "search": ["the learned potential PET-MAD, with D3's dispersion, relaxed 32 placings, and has a work of separation of 0.49 J/m² for this one", "MgF₂ ends, before relaxing and in one cell of its face, in F, Mg₂F₂ at 1.3 Å, F at 2.6 Å", "RuSb₂ ends, before relaxing and in one cell of its face, in Sb, Ru at 0.9 Å, Sb at 1.9 Å"], "other_endings": [], "bonding": "shortest distance across 2.41 Å (Sb–F, the film's atom first); contacts within 1.17 times their covalent radii and 0.7 Å of both atoms' shortest: Sb–Mg 2.5 per nm² at 3.02 Å", "structure": {"cell_A": [[6.053, 0.0, 0.0], [0.0, 6.486, 0.0], [0.0, 0.0, 56.0]], "symbols": "F Mg Mg F F F F Mg Mg F F F F Mg Mg F F F F Mg Mg F F F F Mg Mg F F F F Mg Mg F F F F Mg Mg F F F F Mg Mg F F F F Mg Mg F F F F Mg Mg F F F F Mg Mg F F F F Mg Mg F F F Sb Ru Sb Sb Ru Sb Sb Ru Sb Sb Ru Sb Sb Ru Sb Sb Ru Sb Sb Ru Sb Sb Ru Sb Sb Ru Sb Sb Ru Sb Sb Ru Sb Sb Ru Sb Sb Ru Sb Sb Ru Sb", "substrate_atoms": 72, "positions_from_the_learned_potential_A": [[6.05, 0.01, 6.61], [0.0, 3.24, 8.02], [1.51, 0.0, 7.77], [1.52, 2.02, 7.81], [1.52, 4.47, 7.8], [6.05, 6.48, 9.17], [6.05, 3.25, 9.93], [0.0, 0.0, 11.14], [1.51, 3.24, 11.22], [1.51, 5.2, 11.18], [1.51, 1.29, 11.18], [0.0, 3.24, 12.48], [0.0, 0.0, 13.16], [0.0, 3.24, 14.44], [1.51, 0.0, 14.44], [1.51, 1.96, 14.44], [1.51, 4.52, 14.44], [0.0, 0.0, 15.72], [0.0, 3.24, 16.4], [0.0, 0.0, 17.68], [1.51, 3.24, 17.68], [1.51, 5.21, 17.68], [1.51, 1.28, 17.68], [0.0, 3.24, 18.96], [0.0, 0.0, 19.64], [0.0, 3.24, 20.95], [1.5, 6.49, 20.89], [1.51, 1.96, 20.95], [1.51, 4.53, 20.95], [0.0, 6.48, 22.24], [0.01, 3.24, 22.95], [0.01, 0.0, 24.2], [1.55, 3.24, 24.27], [1.54, 5.24, 24.29], [1.54, 1.25, 24.28], [6.04, 3.24, 25.47], [3.02, 0.01, 6.61], [3.03, 3.24, 8.02], [4.54, 0.0, 7.77], [4.54, 2.02, 7.81], [4.54, 4.47, 7.8], [3.02, 6.48, 9.17], [3.03, 3.25, 9.93], [3.03, 0.0, 11.14], [4.54, 3.24, 11.22], [4.54, 5.2, 11.18], [4.54, 1.29, 11.18], [3.03, 3.24, 12.48], [3.03, 0.0, 13.16], [3.03, 3.24, 14.44], [4.54, 0.0, 14.44], [4.54, 1.96, 14.44], [4.54, 4.52, 14.44], [3.03, 0.0, 15.72], [3.03, 3.24, 16.4], [3.03, 0.0, 17.68], [4.54, 3.24, 17.68], [4.54, 5.21, 17.68], [4.54, 1.28, 17.68], [3.03, 3.24, 18.96], [3.03, 0.0, 19.64], [3.02, 3.24, 20.93], [4.55, 6.48, 20.9], [4.54, 1.96, 20.96], [4.54, 4.53, 20.96], [3.02, 6.48, 22.18], [3.02, 3.25, 22.91], [3.03, 6.48, 24.07], [4.5, 3.24, 24.24], [4.52, 5.23, 24.26], [4.52, 1.25, 24.25], [3.04, 3.24, 25.48], [1.88, 3.24, 49.39], [3.73, 1.63, 48.25], [5.75, 3.25, 47.44], [2.72, 1.63, 45.91], [0.81, 3.25, 45.0], [4.96, 1.63, 44.07], [1.93, 3.25, 42.61], [3.84, 1.63, 41.67], [5.75, 3.25, 40.74], [2.73, 1.62, 39.28], [0.82, 3.25, 38.35], [4.96, 1.63, 37.41], [1.93, 3.25, 35.95], [3.84, 1.63, 35.02], [5.75, 3.25, 34.08], [2.73, 1.62, 32.62], [0.83, 3.24, 31.67], [4.97, 1.6, 30.8], [2.11, 3.24, 29.33], [3.95, 1.54, 28.47], [5.74, 3.25, 27.78], [1.88, 0.0, 49.39], [3.73, 4.87, 48.25], [5.75, 0.01, 47.44], [2.72, 4.87, 45.91], [0.81, 0.01, 45.0], [4.96, 4.87, 44.07], [1.93, 0.01, 42.61], [3.84, 4.87, 41.67], [5.75, 0.0, 40.74], [2.73, 4.86, 39.28], [0.82, 0.0, 38.35], [4.96, 4.87, 37.41], [1.93, 0.01, 35.95], [3.84, 4.87, 35.02], [5.75, 0.0, 34.08], [2.73, 4.86, 32.62], [0.83, 0.0, 31.67], [4.97, 4.89, 30.8], [1.91, 0.0, 29.23], [3.94, 4.95, 28.47], [5.77, 0.0, 27.31]], "relaxed_positions_A": [[6.05, 0.01, 6.61], [0.0, 3.24, 8.02], [1.51, 0.0, 7.77], [1.52, 2.02, 7.81], [1.52, 4.47, 7.8], [6.05, 6.48, 9.17], [6.05, 3.25, 9.93], [0.0, 0.0, 11.14], [1.51, 3.24, 11.22], [1.51, 5.2, 11.18], [1.51, 1.29, 11.18], [0.0, 3.24, 12.48], [0.0, 0.0, 13.16], [0.0, 3.24, 14.44], [1.51, 0.0, 14.44], [1.51, 1.96, 14.44], [1.51, 4.52, 14.44], [0.0, 0.0, 15.72], [0.0, 3.24, 16.4], [0.0, 0.0, 17.68], [1.51, 3.24, 17.68], [1.51, 5.21, 17.68], [1.51, 1.28, 17.68], [0.0, 3.24, 18.96], [0.0, 0.0, 19.64], [0.0, 3.24, 20.97], [1.51, 6.49, 20.92], [1.51, 1.96, 20.93], [1.51, 4.53, 20.94], [0.01, 6.49, 22.23], [0.01, 3.24, 22.95], [0.01, 0.0, 24.21], [1.54, 3.24, 24.29], [1.54, 5.23, 24.25], [1.54, 1.25, 24.25], [6.05, 3.24, 25.51], [3.02, 0.01, 6.61], [3.03, 3.24, 8.02], [4.54, 0.0, 7.77], [4.54, 2.02, 7.81], [4.54, 4.47, 7.8], [3.02, 6.48, 9.17], [3.03, 3.25, 9.93], [3.03, 0.0, 11.14], [4.54, 3.24, 11.22], [4.54, 5.2, 11.18], [4.54, 1.29, 11.18], [3.03, 3.24, 12.48], [3.03, 0.0, 13.16], [3.03, 3.24, 14.44], [4.54, 0.0, 14.44], [4.54, 1.96, 14.44], [4.54, 4.52, 14.44], [3.03, 0.0, 15.72], [3.03, 3.24, 16.4], [3.03, 0.0, 17.68], [4.54, 3.24, 17.68], [4.54, 5.21, 17.68], [4.54, 1.28, 17.68], [3.03, 3.24, 18.96], [3.03, 0.0, 19.64], [3.03, 3.24, 20.95], [4.55, 6.49, 20.92], [4.54, 1.96, 20.94], [4.54, 4.53, 20.94], [3.03, 6.49, 22.19], [3.02, 3.24, 22.91], [3.04, 6.49, 24.11], [4.52, 3.24, 24.27], [4.53, 5.23, 24.22], [4.53, 1.26, 24.22], [3.04, 3.24, 25.49], [1.83, 3.25, 49.31], [3.68, 1.63, 48.18], [5.7, 3.25, 47.37], [2.67, 1.63, 45.84], [0.76, 3.25, 44.93], [4.91, 1.63, 43.99], [1.88, 3.25, 42.53], [3.8, 1.63, 41.6], [5.71, 3.25, 40.67], [2.69, 1.62, 39.2], [0.77, 3.25, 38.27], [4.91, 1.63, 37.34], [1.88, 3.25, 35.88], [3.8, 1.63, 34.94], [5.71, 3.25, 34.01], [2.69, 1.62, 32.55], [0.8, 3.24, 31.56], [4.93, 1.59, 30.72], [2.15, 3.24, 29.25], [3.91, 1.43, 28.39], [5.66, 3.24, 27.88], [1.83, 0.0, 49.31], [3.68, 4.88, 48.18], [5.7, 0.01, 47.37], [2.67, 4.88, 45.84], [0.76, 0.01, 44.93], [4.91, 4.87, 43.99], [1.88, 0.01, 42.53], [3.8, 4.87, 41.6], [5.71, 0.01, 40.67], [2.69, 4.86, 39.2], [0.77, 0.0, 38.27], [4.91, 4.87, 37.34], [1.88, 0.01, 35.88], [3.8, 4.87, 34.94], [5.71, 0.01, 34.01], [2.69, 4.86, 32.55], [0.79, 0.0, 31.61], [4.93, 4.9, 30.72], [1.87, 0.0, 29.2], [3.91, 5.05, 28.39], [5.77, 0.0, 27.21]], "largest_force_eV_per_A": 0.019}, "notes_on_the_results": {"warnings": ["The joined cell has next to no gap in r²SCAN, so the offsets depend on how the states there are filled."]}, "run_times": ["structure search with the learned potential PET-MAD and D3 (114 atoms): 162 s on 16 vCPUs (Intel Xeon).", "r²SCAN+rVV10 potentials and edges of a bulk crystal in our DFT code, 2 runs (6 atoms): 3 to 5 s each on 16 vCPUs (AMD EPYC).", "HSE06 band edges of a bulk crystal in our DFT code, 2 runs (6 atoms): 5 to 38 s each on 16 vCPUs (Intel Xeon).", "r²SCAN+rVV10 relaxation of a slab in our DFT code, 3 runs (42 to 114 atoms): 51 to 432 s each on 16 vCPUs (AMD EPYC, Intel Xeon).", "r²SCAN+rVV10 single point of a slab in our DFT code, 3 runs (42 to 114 atoms): 18 to 318 s each on 16 vCPUs (AMD EPYC, Intel Xeon)."]}